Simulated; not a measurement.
{"film": "amorphous In–Ga–Zn oxide (In:Ga:Zn = 1:3:6)", "defect": "one H in an oxygen vacancy", "series": "Single H atoms in oxygen vacancies in amorphous In–Ga–Zn oxide (In:Ga:Zn = 1:3:6), from site to site", "method": "Plane-wave PAW DFT in our DFT code, at the one k-point (¼, ¼, ¼) and at the film's own fixed lattice. r²SCAN found the structures, with the middle of a smooth cutoff at 330 eV in the searches and then at 540 eV. HSE06, DD-PBE0 and HISS are single points at those structures, at 510 eV. DD-PBE0 has 1/ε∞ = 0.288 of exact exchange, by the film's calculated ε∞, and HISS is a double range-separated hybrid. An even number of electrons was relaxed without spin, and then tested for a lower magnetic state in r²SCAN, but in the hybrids only at saddles with a narrow gap. \"HSE06, relaxed\" is no single point, but has each structure converged again in HSE06. At each charge DFT relaxed starting structures about the site, and for a full shell that stayed there a learned potential proposed more. The lowest form at the site was taken, which needn't be the lowest in the cell. Where hops were searched, it then settled, step by step, into any lower minimum that it reaches with its electrons kept, either over less than 0.2 eV or, if that minimum is no hop away, by a way no higher than its lowest hop. Values are for the settled form unless they say otherwise. Only forms with the H on metal were searched, and a hydroxyl beside trapped electrons may lie lower. Further electrons count as the defect's if a metal within 4.2 Å of the H has a good share of them, so their trap may be a new bond beside it. Some starts at −1 moved metals or an O by 1 to 3 Å to make room for one, and how fast such a form arises is unknown. The learned potential followed up only the first round of those starts, and only where that gave a new or lower form. A hop moves an O or H by over 1.5 Å to another site, or changes what an H is bonded to. It keeps any trapped electrons at every minimum and saddle on its way, and in r²SCAN has a barrier back of at least 0.15 eV. Its barrier is r²SCAN's highest saddle over the start, with no zero-point energy or correction for images. Where it has several, those within 0.1 eV of that one were tested too, and some lower ones, as where its prefactor is large. Its rate adds the waiting time over any of them that lengthens the wait by a quarter or more in some method. An untested one may still be the slowest. A rate is along that one way, and counts no time in any minimum but the start. A hop's end may fall further. A single hop may be undone, so these aren't the activation energies of diffusion. Climbing-image nudged elastic bands (NEBs) ran towards the likeliest neighbouring minima. A saddle was sought at each hump, and any that converged was relaxed down both sides, until saddles, or NEBs with no hump, joined the two ends, or a few rounds had run. The lowest hops found are given, with each sort of end in turn. Rates are from harmonic transition-state theory with quantum modes and no thermal expansion, times Skodje and Truhlar's tunnelling factor for a parabolic barrier. A prefactor is one saddle's rate divided by exp(−barrier/kT), so it includes the zero-point energy, which the barrier leaves out. Every method's rate has r²SCAN's prefactor, in which any other mode within 15 cm⁻¹ of zero counts as 15. The modes are the whole cell's, at the lower cutoff. Structures and charges are r²SCAN's. In, Ga and Zn count as bonded to O within 2.65, 2.35 and 2.5 Å, and to H within 2.45, 2.2 and 2.25. A bond to O is broken or made if it passes that by 0.15 Å on both sides. Coordinates are in Å from the O, the vacant site, the H or the middle of two H.", "film's_making": "The film is modelled by 8 cubic, periodic and stoichiometric cells of 154 atoms, with no surface and no hydrogen of their own. A learned potential cooled each from a melt, at 10 K/ps from 1,900 to 700 K, at no pressure. r²SCAN relaxed the cells to zero pressure, though a cube keeps a shear stress of about 1 GPa, and aged them: it put a vacancy (neutral, and +2) or a proton at each O, or a hydride beside each metal atom, relaxed, undid that and relaxed again, and kept any form that was over 0.04 eV lower with no O–O or metal–metal bond. A wider search can still find lower ones. A sputtered or ALD film isn't made so, and its structure may differ.", "known_errors": "At 34 sites r²SCAN's search was repeated with twice the effort and another seed. Of their 50 lowest barriers, 37 stayed within 0.05 eV. The rest moved by a median of 24%, and three several-fold, mostly as the defect began in another form. At the full cutoff and with opposite finite differences, 12 hops' r²SCAN prefactors moved by 0.08 of a decade (root mean square; 20%), but the harmonic approximation itself wasn't tested. Converged again in cells eight times as large, in r²SCAN at the lower cutoff, 61 barriers moved by 0.10 eV (root mean square; 12% of their mean), and most where the defect rearranges the film widely. Nine more had saddles whose filled level lay over r²SCAN's conduction edge or within 0.3 eV of it, and at least four of those ionised. Even with their electrons kept at the defect, the nine fell by 25% on average (17% in HSE06 at those structures), and two by over 75%. At the same structures, 31 r²SCAN barriers differed in VASP by 0.05 eV (root mean square; 6%). Against the RPA at the same structures, 36 barriers of defects with H were on average 12% lower in r²SCAN, and 7 to 8% in HSE06 and DD-PBE0, while HISS's scattered by 12%. For 24 of bare vacancies, the root mean square difference was 5% in HSE06 and DD-PBE0, 10% in r²SCAN and 14% in HISS.", "lab_check": "We found no measured barrier or rate that is known to be this defect's, so these values are unchecked. Models of films' anneals and transistors' drift that were built on like calculations have missed their tests against measurements.", "cell": {"atoms": "In7 Ga21 Zn42 O84", "side_Å": 12.47, "film's_density_g/cm³": 5.44}, "site": "cell 4, site 70 (Ga2Zn2), an O that was chosen at random, apart from its cell's others, but its defect then led to a lower form of the cell, in which it needn't be a typical one", "charges": [{"charge": "+1", "start": {"vacant_O_site_in_the_perfect_film": {"its_metals_(and_how_many_O_each_has)": "Ga at 1.82 Å (4 O), Ga at 1.96 Å (5 O), Zn at 2.07 Å (5 O), Zn at 2.29 Å (5 O)", "Bader_charge_e": -1.31, "electron's_potential_energy_over_the_mean_at_O_eV": 0.0}, "hydrogen_is": "H on metal", "hydrogen": [{"nearest_O_Å": 2.508, "its_metals": "Ga at 1.59 Å (3 O), Zn at 2.05 Å (4 O)", "Bader_charge_e": -0.45}]}, "search": "52 relaxations at neighbouring places, 29 NEBs and 41 saddles", "hops": [{"hop": "H moves among the metals", "saddles_on_the_way": 3, "H_moves_Å": [3.2], "film's_change": {"furthest_move": "Zn by 1.43 Å", "move_over_0.5_Å": "1 Zn and 5 O", "bonds_broken": "1 Ga–O and 4 Zn–O", "bonds_made": "2 Ga–O and 4 Zn–O"}, "saddle": {"its_unstable_mode_moves_most": "H", "hydrogen": [{"nearest_O_Å": 2.569, "its_metals": "Zn at 1.60 Å (3 O)", "Bader_charge_e": -0.42}], "atoms_within_3.5_Å_of_the_moving_H_xyz": "H 0.00 0.00 0.00; Zn 0.27 1.48 0.55; Zn 0.17 -2.55 -0.18; O 2.01 1.03 -1.23; O -0.73 1.10 2.27; Zn -1.14 -0.79 2.35; O -0.61 -1.84 -1.93; O -1.15 -2.29 1.14; Ga 2.79 -0.50 -0.58; Zn -2.67 -1.62 0.04; O 2.06 -2.23 -0.84; Zn -1.18 -0.27 -2.93; O 3.06 -0.43 1.25; O 1.98 2.50 1.15; O -0.43 3.39 0.02; Zn -2.50 1.68 1.64; O -2.96 -0.56 -1.74; Ga 1.99 -0.64 2.78; O -3.16 -0.28 1.48", "imaginary_wavenumber_cm⁻¹": 118}, "end": {"hydrogen_is": "H on metal", "hydrogen": [{"nearest_O_Å": 2.661, "its_metals": "Zn at 1.74 Å (3 O), Zn at 1.76 Å (4 O)", "Bader_charge_e": -0.44}]}, "end_over_the_start_eV": {"r²SCAN": 0.71, "HSE06": 0.78, "DD-PBE0": 0.78, "HISS": 0.78, "HSE06, relaxed": 0.78}, "barrier_eV": {"r²SCAN": 1.01, "HSE06": 1.08, "DD-PBE0": 1.09, "HISS": 1.11, "HSE06, relaxed": 1.09}, "barrier's_range_across_methods": {"eV": 0.1, "percent_of_their_mean": 9}, "repeats": [{"method": "Exact exchange with RPA correlation in our DFT code, on r²SCAN's orbitals, with a screening cutoff of 200 eV and at the same k-point and structures. The program warns of so coarse a mesh, but in one InGaZnO₄ cell a 2×2×2 one moved a level and two barriers by under 0.01 eV (about 1% of a barrier).", "barrier_eV": 1.14}], "zero-point_change_eV": -0.02, "rates": {"100 °C": {"prefactor_THz": 0.65, "log10_of_the_rate_per_second": {"r²SCAN": -1.8, "HSE06": -2.8, "DD-PBE0": -2.9, "HISS": -3.2, "HSE06, relaxed": -2.9}, "range_in_decades": 1.4, "H's_rate_over_D's": 1.5}, "250 °C": {"prefactor_THz": 0.56, "log10_of_the_rate_per_second": {"r²SCAN": 2.0, "HSE06": 1.3, "DD-PBE0": 1.3, "HISS": 1.1, "HSE06, relaxed": 1.3}, "range_in_decades": 1.0, "H's_rate_over_D's": 1.3}, "400 °C": {"prefactor_THz": 0.52, "log10_of_the_rate_per_second": {"r²SCAN": 4.2, "HSE06": 3.6, "DD-PBE0": 3.6, "HISS": 3.4, "HSE06, relaxed": 3.6}, "range_in_decades": 0.8, "H's_rate_over_D's": 1.3}}}, {"hop": "H moves among the metals", "saddles_on_the_way": 3, "H_moves_Å": [3.64], "film's_change": {"furthest_move": "Zn by 1.40 Å", "move_over_0.5_Å": "2 Zn and 4 O", "bonds_broken": "1 Ga–O and 6 Zn–O", "bonds_made": "1 Ga–O and 4 Zn–O"}, "saddle": {"its_unstable_mode_moves_most": "H", "hydrogen": [{"nearest_O_Å": 2.489, "its_metals": "Zn at 1.71 Å (4 O), Ga at 1.86 Å (4 O)", "Bader_charge_e": -0.47}], "atoms_within_3.5_Å_of_the_moving_H_xyz": "H 0.00 0.00 0.00; Zn -1.03 -0.51 -1.26; Ga 0.34 1.38 1.20; O -1.21 0.80 2.02; O 0.67 0.00 -2.42; Zn 0.69 -1.45 1.95; O 1.67 1.90 -0.18; O 1.81 0.26 1.81; O -2.66 -0.10 -0.34; Ga 1.34 1.69 -1.98; O -0.97 -2.31 1.84; Ga 3.03 0.74 0.50; Zn -2.59 -1.54 1.15; Zn -2.81 1.34 0.97; O -1.46 -2.34 -1.81; In 2.06 -1.55 -2.23", "imaginary_wavenumber_cm⁻¹": 154}, "end": {"hydrogen_is": "H on metal", "hydrogen": [{"nearest_O_Å": 2.524, "its_metals": "Zn at 1.73 Å (3 O), In at 2.03 Å (5 O)", "Bader_charge_e": -0.47}]}, "end_over_the_start_eV": {"r²SCAN": 0.31, "HSE06": 0.32, "DD-PBE0": 0.32, "HISS": 0.28, "HSE06, relaxed": 0.32}, "barrier_eV": {"r²SCAN": 1.06, "HSE06": 1.14, "DD-PBE0": 1.18, "HISS": 1.25, "HSE06, relaxed": 1.15}, "barrier's_range_across_methods": {"eV": 0.19, "percent_of_their_mean": 16}, "zero-point_change_eV": -0.03, "rates": {"100 °C": {"prefactor_THz": 0.99, "log10_of_the_rate_per_second": {"r²SCAN": -2.3, "HSE06": -3.5, "DD-PBE0": -3.9, "HISS": -4.9, "HSE06, relaxed": -3.5}, "range_in_decades": 2.6, "H's_rate_over_D's": 1.4}, "250 °C": {"prefactor_THz": 0.76, "log10_of_the_rate_per_second": {"r²SCAN": 1.7, "HSE06": 0.9, "DD-PBE0": 0.6, "HISS": -0.2, "HSE06, relaxed": 0.8}, "range_in_decades": 1.8, "H's_rate_over_D's": 1.3}, "400 °C": {"prefactor_THz": 0.67, "log10_of_the_rate_per_second": {"r²SCAN": 3.9, "HSE06": 3.3, "DD-PBE0": 3.0, "HISS": 2.5, "HSE06, relaxed": 3.2}, "range_in_decades": 1.4, "H's_rate_over_D's": 1.2}}}, {"hop": "from H on metal to a hydroxyl", "saddles_on_the_way": 4, "H_moves_Å": [2.78], "film's_change": {"furthest_move": "Zn by 1.45 Å", "move_over_0.5_Å": "2 Zn, 1 Ga and 3 O", "bonds_broken": "2 Ga–O and 4 Zn–O", "bonds_made": "2 Ga–O and 3 Zn–O"}, "saddle": {"its_unstable_mode_moves_most": "H", "hydrogen": [{"nearest_O_Å": 1.339, "next_O_Å": 2.6, "between_those_O_Å": 3.25, "nearest_O's_metals": "Ga at 1.85 Å (4 O), Zn at 2.01 Å (4 O), Zn at 2.07 Å (4 O)", "its_metals": "Ga at 1.75 Å (3 O)", "Bader_charge_e": 0.12}], "atoms_within_3.5_Å_of_the_moving_H_xyz": "H 0.00 0.00 0.00; O 1.04 -0.62 0.58; Ga -1.43 0.98 0.19; Ga 2.45 -0.04 -0.47; Zn 0.02 -2.30 0.99; O -0.31 2.25 1.27; O 1.73 1.41 -1.38; O -2.57 0.14 1.38; Ga 0.72 0.85 -2.84; Zn 1.42 -0.72 2.61; O -0.11 -0.87 -3.00; Zn -1.96 -1.30 -2.37", "imaginary_wavenumber_cm⁻¹": 1210}, "end": {"hydrogen_is": "a hydroxyl", "hydrogen": [{"nearest_O_Å": 0.997, "next_O_Å": 1.78, "between_those_O_Å": 2.78, "nearest_O's_metals": "Ga at 1.90 Å (4 O), Zn at 2.13 Å (4 O), Zn at 2.15 Å (4 O)", "Bader_charge_e": 0.62}], "trapped_electrons": {"of_the_highest_filled_level": "Ga with 3 O has 31% (and gains 0.96 e)"}}, "end_over_the_start_eV": {"r²SCAN": 0.8, "HSE06": 0.82, "DD-PBE0": 0.89, "HISS": 1.11, "HSE06, relaxed": 0.83}, "barrier_eV": {"r²SCAN": 1.36, "HSE06": 1.46, "DD-PBE0": 1.53, "HISS": 1.71, "HSE06, relaxed": 1.47}, "barrier's_range_across_methods": {"eV": 0.35, "percent_of_their_mean": 23}, "zero-point_change_eV": -0.09, "rates": {"100 °C": {"prefactor_THz": 12.0, "log10_of_the_rate_per_second": {"r²SCAN": -5.3, "HSE06": -6.6, "DD-PBE0": -7.5, "HISS": -10.1, "HSE06, relaxed": -6.8}, "range_in_decades": 4.8, "H's_rate_over_D's": 3.7}, "250 °C": {"prefactor_THz": 3.7, "log10_of_the_rate_per_second": {"r²SCAN": -0.6, "HSE06": -1.5, "DD-PBE0": -2.1, "HISS": -4.0, "HSE06, relaxed": -1.6}, "range_in_decades": 3.4, "H's_rate_over_D's": 2.2}, "400 °C": {"prefactor_THz": 2.3, "log10_of_the_rate_per_second": {"r²SCAN": 2.2, "HSE06": 1.4, "DD-PBE0": 0.9, "HISS": -0.5, "HSE06, relaxed": 1.3}, "range_in_decades": 2.6, "H's_rate_over_D's": 1.8}}}]}], "note_on_the_runs": "A run of rough relaxations has up to four, with the time of all and the steps of the longest.", "run_times": ["rough r²SCAN relaxations of a search, in our DFT code, 44 runs (154 atoms): 198 to 706 s each on 8 vCPUs (AMD EPYC, Intel Xeon).", "rough r²SCAN bands, with their saddles and descents, in our DFT code, 78 runs (154 atoms): 112 to 2,170 s each on 8 vCPUs (AMD EPYC, Intel Xeon).", "r²SCAN saddle search and single point, in our DFT code, 3 runs (154 atoms): 177 to 235 s each on 8 vCPUs (AMD EPYC).", "single points in HSE06, DD-PBE0, HISS, with the search for lower states, in our DFT code, 6 runs (154 atoms): 35 to 54 s each on one H200.", "HSE06 saddle search and single point, in our DFT code, 3 runs (154 atoms): 22 to 25 s each on one H200.", "r²SCAN relaxation and single point, in our DFT code, 3 runs (154 atoms): 124 to 144 s each on 8 vCPUs (AMD EPYC).", "HSE06 relaxation and single point, in our DFT code, 3 runs (154 atoms): 19 to 22 s each on one H200.", "the whole cell's rough r²SCAN force constants, by finite differences, in our DFT code, 4 runs (154 atoms): 136 to 180 s each on one H200.", "single point with r²SCAN, then the RPA, in our DFT code, 2 runs (154 atoms): 68 to 70 s each on one H200."]}